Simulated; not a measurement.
{"material": "Pnma LaAsTe(100) on P-6m2 InSe(0001)", "family": "junctions of semiconductors and insulators", "design": {"substrate": "InSe P-6m2", "film": "LaAsTe", "fit": 1}, "method": "One abrupt interface between two stoichiometric slabs in vacuum, at 0 K, with the film strained to the substrate. Indices are on the axes of each space group's standard setting. Each crystal was relaxed beforehand in r²SCAN+rVV10 in VASP. The learned potential PET-MAD ranked its faces and endings, and with D3 chose the arrangement, and but for magnetic metals and some other magnets set the film's thinning and inner displacements and each slab's far face, which DFT holds as they are. r²SCAN+rVV10 in our DFT code (PAW, 480 eV, dipole correction) relaxed up to 6 Å on each side of the interface, and the same atoms of each slab alone, for up to three pairs of endings. The values are those of the pair with the highest work of separation less the cost of its two cuts, which is the potential's less what the bare slabs gain in DFT. Band edges are those of the unstrained bulk crystals in HSE06, plus any spin–orbit shift from r²SCAN in VASP, lined up by the atoms' potentials in each slab's middle, and followed to the interface along any field there.", "check_against_measurements": {"summary": "The valence offsets were compared with published measurements on 103 pairs, whatever face was measured, and the conduction offsets on 40, many of them derived from measured gaps. They were 0.91 and 0.93 eV off (root mean square). Half of the valence offsets were within 0.38 eV, but 19 missed by over 1 eV, and the worst by 3.9 eV. Sorted afterwards, those with a face that is said to be made neutral by a partly filled plane, or with a warning of a field, did no better than predicting no change, and those with a gap of over 6 eV were about 1.2 eV off. The work and the dipole are unchecked. About a fifth of the library was added after this comparison: most of its magnets, ordered alloys and semimetals, every crystal of over 24 atoms, and those with Pr, Nd or a noble gas.", "properties": {"valence offset": {"bar": "missed, with a mean error in a change of 0.92 eV, against a bar of 0.35 and 1.76 for predicting no change", "least_change_taken_as_resolved": "0.95 eV"}, "conduction offset": {"bar": "missed, with a mean error in a change of 0.70 eV, against a bar of 0.35 and 1.42 for predicting no change", "least_change_taken_as_resolved": "0.95 eV"}}}, "warnings": ["Spin–orbit coupling may close or invert LaAsTe's gap, which these edges don't allow for, so they may be out by a few tenths of an eV.", "Nothing tests how far the two crystals would react in time, or whether this interface could be grown. Other faces, endings or oxygen contents can give very different values."], "caution": "Some of these results are doubtful; see the notes after them.", "substrate": {"formula": "InSe", "space_group": "P-6m2", "lattice_lengths_A": [4.026, 4.026, 16.891], "face": "(0001)", "cells_in_the_ending": 1, "outer_planes_before_relaxing": "Se, In at 1.3 Å", "on_the_relaxed_bare_face": "each element's outermost atom lies at a depth of 0.0 Å for Se and 1.3 Å for In", "hse06_gap_eV": 1.1, "r2scan_rvv10_gap_without_spin_orbit_coupling_eV": 0.79, "spin_orbit_coupling_included": true, "bare_ionisation_energy_eV": 5.66, "bare_electron_affinity_eV": 4.56}, "film": {"formula": "LaAsTe", "space_group": "Pnma", "lattice_lengths_A": [7.898, 4.183, 10.36], "face": "(100)", "cells_in_the_ending": 1, "outer_planes_before_relaxing": "La, AsTe at 1.5 Å, AsTe at 2.9 Å", "on_the_relaxed_bare_face": "each element's outermost atom lies at a depth of 0.0 Å for La, 0.9 Å for Te and 1.1 Å for As", "note": "The lattice lengths are the unstrained crystal's, and the bare levels the strained film's.", "hse06_gap_eV": 0.46, "r2scan_rvv10_gap_without_spin_orbit_coupling_eV": 0.27, "spin_orbit_coupling_included": true, "bare_ionisation_energy_eV": 2.54, "bare_electron_affinity_eV": 2.09}, "fit": "2 cells of LaAsTe(100) on 6 of InSe(0001), with [010] along [11-20], in 84.2 Å² and 168 atoms; the film is strained by +1.0% and −3.8% in the plane and +1.2% along its normal", "values": {"valence_offset_eV": 0.88, "conduction_offset_eV": 0.23, "work_of_separation_J_per_m2": 0.56, "shortest_distance_across_A": 3.17, "interface_dipole_eV": -2.24, "alignment": "staggered (type II), with the lower conduction edge in InSe and the higher valence edge in LaAsTe"}, "standard_errors": {"valence_offset_eV": 0.2, "conduction_offset_eV": 0.2, "interface_dipole_eV": 0.2}, "definitions": {"valence_offset_eV": "The film's valence edge less the substrate's.", "conduction_offset_eV": "The film's conduction edge less the substrate's.", "work_of_separation_J_per_m2": "The energy to part the interface into two relaxed slabs, with the film still strained.", "shortest_distance_across_A": "The shortest distance between an atom of the substrate and one of the film.", "interface_dipole_eV": "How far joining raises the film's levels against the substrate's, from where a common vacuum level puts them.", "standard_errors": "Rough allowances for tied endings, a field in a slab, charge in r²SCAN's bands or a semimetal's gap on the k-mesh. They aren't statistical, and leave out the method's own error."}, "search": ["the learned potential PET-MAD, with D3's dispersion, relaxed 32 placings, and has a work of separation of 0.67 J/m² for this one", "InSe ends, before relaxing and in one cell of its face, in Se, In at 1.3 Å", "LaAsTe ends, before relaxing and in one cell of its face, in La, AsTe at 1.5 Å, AsTe at 2.9 Å"], "other_endings": [], "bonding": "shortest distance across 3.17 Å (La–Se, the film's atom first); contacts within 1.17 times their covalent radii and 0.7 Å of both atoms' shortest: La–Se 7.1 per nm² at 3.17–3.52 Å, La–In 1.2 per nm² at 3.86 Å", "structure": {"cell_A": [[4.026, 0.0, 0.0], [0.0, 20.92, 0.0], [0.0, 0.0, 71.68]], "symbols": "Se In In Se Se In In Se Se In In Se Se In In Se Se In In Se Se In In Se Se In In Se Se In In Se Se In In Se Se In In Se Se In In Se Se In In Se Se In In Se Se In In Se Se In In Se Se In In Se Se In In Se Se In In Se Se In In Se Se In In Se Se In In Se Se In In Se Se In In Se Se In In Se La Te As As Te La La Te As As Te La La Te As As Te La La Te As As Te La La Te As As Te La La Te As As Te La La Te As As Te La La Te As As Te La La Te As As Te La La Te As As Te La La Te As As Te La La Te As As Te La", "substrate_atoms": 96, "positions_from_the_learned_potential_A": [[0.0, 0.01, 7.47], [0.0, 2.33, 8.74], [0.0, 2.32, 11.53], [0.0, 0.0, 12.8], [2.01, 1.16, 15.92], [0.0, 0.0, 17.18], [0.0, 0.0, 19.97], [2.01, 1.16, 21.24], [0.0, 0.0, 24.36], [0.0, 2.32, 25.63], [0.0, 2.32, 28.42], [0.0, 0.0, 29.69], [2.01, 1.16, 32.81], [4.02, 20.92, 33.98], [0.06, 20.81, 36.72], [2.07, 1.0, 38.13], [2.02, 3.49, 7.47], [2.02, 5.82, 8.74], [2.01, 5.81, 11.53], [2.01, 3.49, 12.8], [0.0, 4.65, 15.92], [2.01, 3.49, 17.18], [2.01, 3.49, 19.97], [0.0, 4.65, 21.24], [2.01, 3.49, 24.36], [2.01, 5.81, 25.63], [2.01, 5.81, 28.42], [2.01, 3.49, 29.69], [0.0, 4.65, 32.81], [2.01, 3.49, 34.1], [2.05, 3.51, 36.98], [0.04, 4.61, 38.34], [0.0, 6.98, 7.47], [0.0, 9.3, 8.74], [0.0, 9.3, 11.53], [0.0, 6.97, 12.8], [2.01, 8.14, 15.92], [0.0, 6.97, 17.18], [0.0, 6.97, 19.97], [2.01, 8.14, 21.24], [0.0, 6.97, 24.36], [0.0, 9.3, 25.63], [0.0, 9.3, 28.42], [0.0, 6.97, 29.69], [2.01, 8.14, 32.81], [4.02, 6.98, 34.07], [0.05, 6.86, 36.93], [2.06, 8.24, 38.2], [2.02, 10.47, 7.47], [2.02, 12.79, 8.74], [2.01, 12.78, 11.53], [2.01, 10.46, 12.8], [0.0, 11.62, 15.92], [2.01, 10.46, 17.18], [2.01, 10.46, 19.97], [0.0, 11.62, 21.24], [2.01, 10.46, 24.36], [2.01, 12.78, 25.63], [2.01, 12.78, 28.42], [2.01, 10.46, 29.69], [0.0, 11.62, 32.81], [2.01, 10.46, 34.01], [2.07, 10.5, 36.75], [0.05, 11.63, 38.07], [0.0, 13.95, 7.47], [0.0, 16.28, 8.74], [0.0, 16.27, 11.53], [0.0, 13.95, 12.8], [2.01, 15.11, 15.92], [0.0, 13.95, 17.18], [0.0, 13.95, 19.97], [2.01, 15.11, 21.24], [0.0, 13.95, 24.36], [0.0, 16.27, 25.63], [0.0, 16.27, 28.42], [0.0, 13.95, 29.69], [2.01, 15.11, 32.81], [4.03, 13.96, 34.09], [0.04, 14.07, 36.92], [2.05, 15.09, 38.33], [2.02, 17.44, 7.47], [2.02, 19.76, 8.74], [2.01, 19.76, 11.53], [2.01, 17.43, 12.8], [0.0, 18.6, 15.92], [2.01, 17.43, 17.18], [2.01, 17.43, 19.97], [0.0, 18.6, 21.24], [2.01, 17.43, 24.36], [2.01, 19.76, 25.63], [2.01, 19.76, 28.42], [2.01, 17.43, 29.69], [0.0, 18.6, 32.81], [2.02, 17.43, 34.07], [2.06, 17.3, 36.9], [0.04, 18.56, 38.14], [2.16, 4.64, 64.21], [0.15, 6.8, 63.37], [0.15, 2.62, 63.14], [2.16, 3.39, 61.69], [2.17, 20.25, 61.69], [2.16, 6.73, 60.67], [0.16, 1.28, 60.27], [0.15, 4.59, 59.28], [0.15, 19.11, 59.18], [2.16, 7.8, 57.79], [2.16, 1.35, 57.75], [2.16, 4.55, 56.72], [0.15, 20.23, 56.27], [0.15, 6.58, 55.24], [0.15, 2.57, 55.2], [2.16, 3.37, 53.79], [2.16, 20.28, 53.75], [2.16, 6.62, 52.72], [0.15, 1.4, 52.27], [0.15, 4.59, 51.24], [0.15, 19.06, 51.21], [2.16, 7.8, 49.8], [2.16, 1.35, 49.75], [2.16, 4.55, 48.73], [0.15, 20.23, 48.28], [0.15, 6.58, 47.25], [0.15, 2.57, 47.21], [2.15, 3.42, 45.82], [2.15, 20.26, 45.77], [2.16, 6.55, 44.77], [0.14, 1.44, 44.36], [0.15, 4.55, 43.39], [0.14, 19.13, 43.16], [2.15, 7.7, 41.95], [2.15, 1.64, 41.84], [0.13, 20.54, 40.58], [2.16, 15.1, 64.21], [0.15, 17.26, 63.37], [0.15, 13.08, 63.14], [2.16, 13.85, 61.69], [2.17, 9.79, 61.69], [2.16, 17.19, 60.67], [0.16, 11.74, 60.27], [0.15, 15.05, 59.28], [0.15, 8.65, 59.18], [2.16, 18.26, 57.79], [2.16, 11.81, 57.75], [2.16, 15.01, 56.72], [0.15, 9.77, 56.27], [0.15, 17.04, 55.24], [0.15, 13.03, 55.2], [2.16, 13.83, 53.79], [2.16, 9.82, 53.75], [2.16, 17.08, 52.72], [0.15, 11.86, 52.27], [0.15, 15.05, 51.24], [0.15, 8.6, 51.21], [2.16, 18.26, 49.8], [2.16, 11.81, 49.75], [2.16, 15.01, 48.73], [0.15, 9.77, 48.28], [0.15, 17.04, 47.25], [0.15, 13.03, 47.21], [2.15, 13.87, 45.81], [2.16, 9.84, 45.74], [2.16, 17.03, 44.66], [0.14, 11.9, 44.24], [0.15, 15.01, 43.28], [0.14, 8.59, 43.29], [2.14, 18.35, 41.77], [2.14, 11.81, 41.65], [0.13, 9.65, 40.55]], "relaxed_positions_A": [[0.0, 0.01, 7.47], [0.0, 2.33, 8.74], [0.0, 2.32, 11.53], [0.0, 0.0, 12.8], [2.01, 1.16, 15.92], [0.0, 0.0, 17.18], [0.0, 0.0, 19.97], [2.01, 1.16, 21.24], [0.0, 0.0, 24.36], [0.0, 2.32, 25.63], [0.0, 2.32, 28.42], [0.0, 0.0, 29.69], [2.01, 1.16, 32.81], [4.02, 20.93, 33.98], [-0.03, 20.79, 36.72], [1.98, 0.95, 38.11], [2.02, 3.49, 7.47], [2.02, 5.82, 8.74], [2.01, 5.81, 11.53], [2.01, 3.49, 12.8], [0.0, 4.65, 15.92], [2.01, 3.49, 17.18], [2.01, 3.49, 19.97], [0.0, 4.65, 21.24], [2.01, 3.49, 24.36], [2.01, 5.81, 25.63], [2.01, 5.81, 28.42], [2.01, 3.49, 29.69], [0.0, 4.65, 32.81], [2.0, 3.53, 34.1], [1.77, 3.46, 36.92], [-0.25, 4.6, 38.17], [0.0, 6.98, 7.47], [0.0, 9.3, 8.74], [0.0, 9.3, 11.53], [0.0, 6.97, 12.8], [2.01, 8.14, 15.92], [0.0, 6.97, 17.18], [0.0, 6.97, 19.97], [2.01, 8.14, 21.24], [0.0, 6.97, 24.36], [0.0, 9.3, 25.63], [0.0, 9.3, 28.42], [0.0, 6.97, 29.69], [2.01, 8.14, 32.81], [4.11, 6.98, 34.22], [2.42, 6.59, 36.54], [2.17, 8.44, 38.42], [2.02, 10.47, 7.47], [2.02, 12.79, 8.74], [2.01, 12.78, 11.53], [2.01, 10.46, 12.8], [0.0, 11.62, 15.92], [2.01, 10.46, 17.18], [2.01, 10.46, 19.97], [0.0, 11.62, 21.24], [2.01, 10.46, 24.36], [2.01, 12.78, 25.63], [2.01, 12.78, 28.42], [2.01, 10.46, 29.69], [0.0, 11.62, 32.81], [2.02, 10.42, 34.04], [2.08, 10.45, 36.8], [0.07, 11.72, 38.0], [0.0, 13.95, 7.47], [0.0, 16.28, 8.74], [0.0, 16.27, 11.53], [0.0, 13.95, 12.8], [2.01, 15.11, 15.92], [0.0, 13.95, 17.18], [0.0, 13.95, 19.97], [2.01, 15.11, 21.24], [0.0, 13.95, 24.36], [0.0, 16.27, 25.63], [0.0, 16.27, 28.42], [0.0, 13.95, 29.69], [2.01, 15.11, 32.81], [4.03, 13.93, 34.07], [0.03, 14.07, 36.86], [2.03, 15.12, 38.22], [2.02, 17.44, 7.47], [2.02, 19.76, 8.74], [2.01, 19.76, 11.53], [2.01, 17.43, 12.8], [0.0, 18.6, 15.92], [2.01, 17.43, 17.18], [2.01, 17.43, 19.97], [0.0, 18.6, 21.24], [2.01, 17.43, 24.36], [2.01, 19.76, 25.63], [2.01, 19.76, 28.42], [2.01, 17.43, 29.69], [0.0, 18.6, 32.81], [2.01, 17.42, 34.05], [2.01, 17.34, 36.85], [-0.01, 18.52, 38.11], [2.17, 4.72, 64.22], [0.15, 6.88, 63.38], [0.16, 2.71, 63.15], [2.17, 3.48, 61.69], [2.17, 20.34, 61.69], [2.17, 6.82, 60.67], [0.16, 1.37, 60.27], [0.16, 4.68, 59.28], [0.15, 19.2, 59.18], [2.17, 7.88, 57.79], [2.17, 1.43, 57.75], [2.17, 4.63, 56.72], [0.16, 20.32, 56.27], [0.16, 6.67, 55.25], [0.16, 2.65, 55.21], [2.17, 3.46, 53.79], [2.17, 20.37, 53.75], [2.17, 6.71, 52.73], [0.16, 1.49, 52.28], [0.16, 4.68, 51.25], [0.16, 19.15, 51.22], [2.17, 7.88, 49.8], [2.17, 1.43, 49.76], [2.17, 4.63, 48.73], [0.16, 20.32, 48.28], [0.16, 6.67, 47.25], [0.16, 2.65, 47.22], [2.16, 3.48, 45.76], [2.16, 20.25, 45.76], [2.17, 6.57, 44.79], [0.15, 1.44, 44.37], [0.16, 4.53, 43.46], [0.14, 19.17, 43.17], [2.18, 7.71, 41.97], [2.15, 1.68, 41.84], [0.12, 20.61, 40.58], [2.17, 15.18, 64.22], [0.15, 17.34, 63.38], [0.16, 13.17, 63.15], [2.17, 13.94, 61.69], [2.17, 9.88, 61.69], [2.17, 17.28, 60.67], [0.16, 11.83, 60.27], [0.16, 15.14, 59.28], [0.15, 8.74, 59.18], [2.17, 18.34, 57.79], [2.17, 11.89, 57.75], [2.17, 15.09, 56.72], [0.16, 9.86, 56.27], [0.16, 17.13, 55.25], [0.16, 13.11, 55.21], [2.17, 13.92, 53.79], [2.17, 9.91, 53.75], [2.17, 17.17, 52.73], [0.16, 11.95, 52.28], [0.16, 15.14, 51.25], [0.16, 8.69, 51.22], [2.17, 18.34, 49.8], [2.17, 11.89, 49.76], [2.17, 15.09, 48.73], [0.16, 9.86, 48.28], [0.16, 17.13, 47.25], [0.16, 13.11, 47.22], [2.17, 13.93, 45.75], [2.17, 9.84, 45.75], [2.17, 17.05, 44.7], [0.16, 11.89, 44.24], [0.15, 15.01, 43.38], [0.16, 8.63, 43.34], [2.15, 18.35, 41.74], [2.17, 11.86, 41.66], [0.16, 9.68, 40.54]], "largest_force_eV_per_A": 0.022}, "notes_on_the_results": {"warnings": ["Alone, the slab of LaAsTe has states deep in its gap, as a face that isn't fully reconstructed does. Its bare levels, the dipole and the work may therefore be far from a real surface's, and so may the line-up where the crystals hardly bond.", "In r²SCAN's narrower gaps the two crystals' bands overlap, so charge that passes between them may make the offsets too small.", "The joined cell has rearranged, moving an atom of In in InSe by 2.5 Å, and another search could end elsewhere."]}, "run_times": ["structure search with the learned potential PET-MAD and D3 (168 atoms): 180 s on 16 vCPUs (AMD EPYC).", "r²SCAN+rVV10 potentials and edges of a bulk crystal in our DFT code, 2 runs (8 to 12 atoms): 7 to 10 s each on 16 vCPUs (AMD EPYC, Intel Xeon).", "HSE06 band edges of a bulk crystal in our DFT code, 2 runs (8 to 12 atoms): 10 to 24 s each on 16 vCPUs (AMD EPYC).", "r²SCAN+rVV10 relaxation of a slab in our DFT code, 4 runs (72 to 168 atoms): 230 to 4,078 s each on 16 vCPUs (AMD EPYC, Intel Xeon).", "r²SCAN+rVV10 single point of a slab in our DFT code (168 atoms): 423 s on 60 vCPUs (Intel Xeon).", "r²SCAN+rVV10 single point of a slab in our DFT code, 2 runs (72 to 96 atoms): 185 to 318 s each on 16 vCPUs (Intel Xeon)."]}